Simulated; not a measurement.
{"material": "F-43m ZnSe(110) on Pnma MoO₃(100)", "family": "junctions of semiconductors and insulators", "design": {"substrate": "MoO3", "film": "ZnSe", "fit": 1}, "method": "One abrupt interface between two stoichiometric slabs in vacuum, at 0 K, with the film strained to the substrate. Indices are on the axes of each space group's standard setting. Each crystal was relaxed beforehand in r²SCAN+rVV10 in VASP. The learned potential PET-MAD ranked its faces and endings, and with D3 chose the arrangement, and but for magnetic metals and some other magnets set the film's thinning and inner displacements and each slab's far face, which DFT holds as they are. r²SCAN+rVV10 in our DFT code (PAW, 480 eV, dipole correction) relaxed up to 6 Å on each side of the interface, and the same atoms of each slab alone, for up to three pairs of endings. The values are those of the pair with the highest work of separation less the cost of its two cuts, which is the potential's less what the bare slabs gain in DFT. Band edges are those of the unstrained bulk crystals in HSE06, plus any spin–orbit shift from r²SCAN in VASP, lined up by the atoms' potentials in each slab's middle, and followed to the interface along any field there.", "check_against_measurements": {"summary": "The valence offsets were compared with published measurements on 103 pairs, whatever face was measured, and the conduction offsets on 40, many of them derived from measured gaps. They were 0.91 and 0.93 eV off (root mean square). Half of the valence offsets were within 0.38 eV, but 19 missed by over 1 eV, and the worst by 3.9 eV. Sorted afterwards, those with a face that is said to be made neutral by a partly filled plane, or with a warning of a field, did no better than predicting no change, and those with a gap of over 6 eV were about 1.2 eV off. The work and the dipole are unchecked. About a fifth of the library was added after this comparison: most of its magnets, ordered alloys and semimetals, every crystal of over 24 atoms, and those with Pr, Nd or a noble gas.", "properties": {"valence offset": {"bar": "missed, with a mean error in a change of 0.92 eV, against a bar of 0.35 and 1.76 for predicting no change", "least_change_taken_as_resolved": "0.95 eV"}, "conduction offset": {"bar": "missed, with a mean error in a change of 0.70 eV, against a bar of 0.35 and 1.42 for predicting no change", "least_change_taken_as_resolved": "0.95 eV"}}}, "known_limit": "Our DFT code often warns that a k-mesh, which is shifted off Γ, lacks the crystal's symmetry. For 107 bulk crystals with that warning, the HSE06 gaps were within 0.1 eV of VASP's. Its effect on the slabs is untested.", "warnings": ["Nothing tests how far the two crystals would react in time, or whether this interface could be grown. Other faces, endings or oxygen contents can give very different values."], "substrate": {"formula": "MoO3", "space_group": "Pnma", "lattice_lengths_A": [13.616, 3.687, 3.901], "face": "(100)", "cells_in_the_ending": 1, "outer_planes_before_relaxing": "O, MoO at 1.8 Å, O at 2.2 Å", "on_the_relaxed_bare_face": "each element's outermost atom lies at a depth of 0.0 Å for O and 1.7 Å for Mo", "hse06_gap_eV": 3.2, "r2scan_rvv10_gap_without_spin_orbit_coupling_eV": 2.25, "spin_orbit_coupling_included": true, "bare_ionisation_energy_eV": 9.57, "bare_electron_affinity_eV": 6.37}, "film": {"formula": "ZnSe", "space_group": "F-43m", "lattice_lengths_A": [5.645, 5.645, 5.645], "face": "(110)", "cells_in_the_ending": 1, "outer_planes_before_relaxing": "ZnSe, ZnSe at 2.0 Å", "on_the_relaxed_bare_face": "each element's outermost atom lies at a depth of 0.0 Å for Se and 0.7 Å for Zn", "note": "The lattice lengths are the unstrained crystal's, and the bare levels the strained film's.", "hse06_gap_eV": 2.34, "r2scan_rvv10_gap_without_spin_orbit_coupling_eV": 1.87, "spin_orbit_coupling_included": true, "bare_ionisation_energy_eV": 6.15, "bare_electron_affinity_eV": 3.81}, "fit": "2 cells of ZnSe(110) on 3 of MoO₃(100), with [1-10] along [001], in 43.2 Å² and 112 atoms; the film is strained by −2.0% and −2.2% in the plane and +1.6% along its normal", "values": {"valence_offset_eV": 2.63, "conduction_offset_eV": 1.76, "work_of_separation_J_per_m2": 0.3, "shortest_distance_across_A": 2.14, "interface_dipole_eV": -0.79, "alignment": "staggered (type II), with the lower conduction edge in MoO₃ and the higher valence edge in ZnSe"}, "standard_errors": {}, "definitions": {"valence_offset_eV": "The film's valence edge less the substrate's.", "conduction_offset_eV": "The film's conduction edge less the substrate's.", "work_of_separation_J_per_m2": "The energy to part the interface into two relaxed slabs, with the film still strained.", "shortest_distance_across_A": "The shortest distance between an atom of the substrate and one of the film.", "interface_dipole_eV": "How far joining raises the film's levels against the substrate's, from where a common vacuum level puts them."}, "search": ["the learned potential PET-MAD, with D3's dispersion, relaxed 32 placings, and has a work of separation of 0.40 J/m² for this one", "MoO₃ ends, before relaxing and in one cell of its face, in O, MoO at 1.8 Å, O at 2.2 Å", "ZnSe ends, before relaxing and in one cell of its face, in ZnSe, ZnSe at 2.0 Å"], "other_endings": [], "bonding": "shortest distance across 2.14 Å (Zn–O, the film's atom first); contacts within 1.17 times their covalent radii and 0.7 Å of both atoms' shortest: Zn–O 2.3 per nm² at 2.14 Å", "structure": {"cell_A": [[0.0, 3.901, 0.0], [-11.061, 0.0, 0.0], [0.0, 0.0, 53.76]], "symbols": "O Mo O O O O Mo O O Mo O O O O Mo O O Mo O O O O Mo O O Mo O O O O Mo O O Mo O O O O Mo O O Mo O O O O Mo O O Mo O O O O Mo O O Mo O O O O Mo O O Mo O O O O Mo O Zn Se Zn Se Zn Se Zn Se Zn Se Zn Se Zn Se Zn Se Zn Se Zn Se Zn Se Zn Se Zn Se Zn Se Zn Se Zn Se Zn Se Zn Se Zn Se Zn Se", "substrate_atoms": 72, "positions_from_the_learned_potential_A": [[-6.45, 0.11, 6.84], [-6.45, 0.28, 8.49], [-6.46, 2.02, 8.71], [-4.61, 3.89, 9.03], [-6.46, 0.0, 10.87], [-4.61, 1.88, 11.17], [-4.61, 3.61, 11.4], [-4.61, 3.77, 13.06], [-6.45, 1.82, 13.66], [-6.45, 1.65, 15.32], [-6.45, 3.82, 15.55], [-4.61, 1.95, 15.86], [-6.45, 1.95, 17.68], [-4.61, 0.08, 17.98], [-4.61, 2.25, 18.21], [-4.61, 2.08, 19.87], [-6.45, 0.13, 20.47], [-6.43, 0.28, 22.13], [-6.43, 2.02, 22.39], [-4.62, 0.02, 22.75], [-6.45, 3.9, 24.71], [-4.62, 1.98, 25.01], [-4.59, 0.25, 25.2], [-4.51, 0.05, 26.9], [-2.77, 0.11, 6.84], [-2.77, 0.28, 8.49], [-2.77, 2.02, 8.71], [-0.93, 3.89, 9.03], [-2.77, 0.0, 10.87], [-0.93, 1.88, 11.17], [-0.92, 3.61, 11.4], [-0.92, 3.77, 13.06], [-2.77, 1.82, 13.66], [-2.77, 1.65, 15.32], [-2.77, 3.82, 15.55], [-0.92, 1.95, 15.86], [-2.77, 1.95, 17.68], [-0.92, 0.08, 17.98], [-0.92, 2.25, 18.21], [-0.92, 2.08, 19.87], [-2.77, 0.13, 20.47], [-2.79, 0.28, 22.12], [-2.8, 2.02, 22.39], [-0.95, 0.01, 22.67], [-2.79, 3.9, 24.67], [-0.93, 1.88, 24.8], [-0.88, 3.62, 24.99], [-0.56, 3.81, 26.62], [-10.14, 0.11, 6.84], [-10.14, 0.28, 8.49], [-10.14, 2.02, 8.71], [-8.3, 3.89, 9.03], [-10.14, 0.0, 10.87], [-8.3, 1.88, 11.17], [-8.3, 3.61, 11.4], [-8.3, 3.77, 13.06], [-10.14, 1.82, 13.66], [-10.14, 1.65, 15.32], [-10.14, 3.82, 15.55], [-8.3, 1.95, 15.86], [-10.14, 1.95, 17.68], [-8.3, 0.08, 17.98], [-8.3, 2.25, 18.21], [-8.3, 2.08, 19.87], [-10.14, 0.13, 20.47], [-10.14, 0.3, 22.12], [-10.13, 2.03, 22.34], [-8.26, 0.0, 22.72], [-10.13, 0.0, 24.35], [-8.29, 1.88, 24.8], [-8.33, 3.61, 24.96], [-8.7, 3.82, 26.62], [-5.68, 1.9, 46.27], [-4.53, 3.85, 46.92], [-8.88, 3.85, 44.81], [-7.44, 1.9, 44.68], [-6.08, 1.9, 42.66], [-4.65, 3.85, 42.71], [-8.86, 3.84, 40.66], [-7.44, 1.89, 40.66], [-6.09, 1.89, 38.63], [-4.67, 3.84, 38.63], [-8.86, 3.84, 36.61], [-7.44, 1.89, 36.61], [-6.09, 1.89, 34.58], [-4.67, 3.84, 34.58], [-8.94, 3.85, 32.46], [-7.52, 1.9, 32.62], [-6.12, 1.9, 30.63], [-4.71, 3.85, 30.73], [-8.38, 3.84, 28.71], [-7.06, 1.89, 28.48], [-0.15, 1.9, 46.27], [-10.06, 3.85, 46.92], [-3.35, 3.85, 44.81], [-1.91, 1.9, 44.68], [-0.55, 1.9, 42.66], [-10.18, 3.85, 42.71], [-3.33, 3.84, 40.66], [-1.91, 1.89, 40.66], [-0.56, 1.89, 38.63], [-10.2, 3.84, 38.63], [-3.33, 3.84, 36.61], [-1.91, 1.89, 36.61], [-0.56, 1.89, 34.58], [-10.2, 3.84, 34.58], [-3.22, 3.85, 32.59], [-1.81, 1.9, 32.51], [-0.6, 1.9, 30.29], [-10.18, 3.85, 30.37], [-3.33, 3.85, 28.76], [-2.05, 1.9, 28.4]], "relaxed_positions_A": [[-6.45, 0.11, 6.84], [-6.45, 0.28, 8.49], [-6.46, 2.02, 8.71], [-4.61, 3.89, 9.03], [-6.46, 0.0, 10.87], [-4.61, 1.88, 11.17], [-4.61, 3.61, 11.4], [-4.61, 3.77, 13.06], [-6.45, 1.82, 13.66], [-6.45, 1.65, 15.32], [-6.45, 3.82, 15.55], [-4.61, 1.95, 15.86], [-6.45, 1.95, 17.68], [-4.61, 0.08, 17.98], [-4.61, 2.25, 18.21], [-4.61, 2.08, 19.87], [-6.45, 0.13, 20.47], [-6.43, 0.3, 22.13], [-6.43, 2.04, 22.36], [-4.62, 0.03, 22.72], [-6.45, 3.9, 24.63], [-4.61, 1.97, 24.93], [-4.59, 0.22, 25.13], [-4.49, 0.03, 26.82], [-2.77, 0.11, 6.84], [-2.77, 0.28, 8.49], [-2.77, 2.02, 8.71], [-0.93, 3.89, 9.03], [-2.77, 0.0, 10.87], [-0.93, 1.88, 11.17], [-0.92, 3.61, 11.4], [-0.92, 3.77, 13.06], [-2.77, 1.82, 13.66], [-2.77, 1.65, 15.32], [-2.77, 3.82, 15.55], [-0.92, 1.95, 15.86], [-2.77, 1.95, 17.68], [-0.92, 0.08, 17.98], [-0.92, 2.25, 18.21], [-0.92, 2.08, 19.87], [-2.77, 0.13, 20.47], [-2.78, 0.3, 22.13], [-2.8, 2.04, 22.35], [-0.94, 0.02, 22.63], [-2.77, 3.91, 24.55], [-0.92, 1.88, 24.76], [-0.89, 3.63, 24.97], [-0.62, 3.8, 26.6], [-10.14, 0.11, 6.84], [-10.14, 0.28, 8.49], [-10.14, 2.02, 8.71], [-8.3, 3.89, 9.03], [-10.14, 0.0, 10.87], [-8.3, 1.88, 11.17], [-8.3, 3.61, 11.4], [-8.3, 3.77, 13.06], [-10.14, 1.82, 13.66], [-10.14, 1.65, 15.32], [-10.14, 3.82, 15.55], [-8.3, 1.95, 15.86], [-10.14, 1.95, 17.68], [-8.3, 0.08, 17.98], [-8.3, 2.25, 18.21], [-8.3, 2.08, 19.87], [-10.14, 0.13, 20.47], [-10.14, 0.33, 22.13], [-10.13, 2.05, 22.32], [-8.27, 0.02, 22.68], [-10.14, -0.01, 24.32], [-8.3, 1.89, 24.78], [-8.33, 3.63, 24.95], [-8.69, 3.82, 26.6], [-5.67, 1.9, 46.24], [-4.53, 3.85, 46.9], [-8.87, 3.85, 44.78], [-7.44, 1.9, 44.65], [-6.07, 1.9, 42.63], [-4.65, 3.85, 42.68], [-8.85, 3.85, 40.64], [-7.43, 1.89, 40.64], [-6.09, 1.89, 38.61], [-4.67, 3.85, 38.61], [-8.85, 3.85, 36.58], [-7.43, 1.89, 36.58], [-6.09, 1.89, 34.55], [-4.67, 3.85, 34.55], [-8.95, 3.85, 32.45], [-7.51, 1.89, 32.57], [-6.12, 1.89, 30.59], [-4.71, 3.84, 30.69], [-8.39, 3.84, 28.72], [-7.06, 1.89, 28.41], [-0.14, 1.9, 46.24], [-10.06, 3.85, 46.9], [-3.34, 3.85, 44.78], [-1.91, 1.9, 44.65], [-0.54, 1.9, 42.63], [-10.18, 3.85, 42.68], [-3.32, 3.85, 40.64], [-1.9, 1.89, 40.64], [-0.56, 1.89, 38.61], [-10.2, 3.85, 38.61], [-3.32, 3.85, 36.58], [-1.9, 1.89, 36.58], [-0.56, 1.89, 34.55], [-10.2, 3.85, 34.55], [-3.23, 3.84, 32.58], [-1.81, 1.89, 32.48], [-0.63, 1.9, 30.28], [-10.2, 3.85, 30.35], [-3.37, 3.84, 28.71], [-2.08, 1.89, 28.37]], "largest_force_eV_per_A": 0.048}, "run_times": ["structure search with the learned potential PET-MAD and D3 (112 atoms): 219 s on 16 vCPUs (AMD EPYC).", "r²SCAN+rVV10 potentials and edges of a bulk crystal in our DFT code, 2 runs (2 to 16 atoms): 5 to 6 s each on 16 vCPUs (AMD EPYC, Intel Xeon).", "HSE06 band edges of a bulk crystal in our DFT code, 2 runs (2 to 16 atoms): 6 to 13 s each on 16 vCPUs (AMD EPYC, Intel Xeon).", "r²SCAN+rVV10 relaxation of a slab in our DFT code, 3 runs (40 to 112 atoms): 19 to 324 s each on 16 vCPUs (AMD EPYC).", "r²SCAN+rVV10 single point of a slab in our DFT code, 3 runs (40 to 112 atoms): 26 to 164 s each on 16 vCPUs (AMD EPYC)."]}